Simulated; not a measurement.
{"material": "Cmm2 V₂MoO₈(010) on F-43m GaAs(110)", "family": "junctions of semiconductors and insulators", "design": {"substrate": "GaAs", "film": "V2MoO8", "fit": 1}, "method": "One abrupt interface between two stoichiometric slabs in vacuum, at 0 K, with the film strained to the substrate. Indices are on the axes of each space group's standard setting. Each crystal was relaxed beforehand in r²SCAN+rVV10 in VASP. The learned potential PET-MAD ranked its faces and endings, and with D3 chose the arrangement, and but for magnetic metals and some other magnets set the film's thinning and inner displacements and each slab's far face, which DFT holds as they are. r²SCAN+rVV10 in our DFT code (PAW, 480 eV, dipole correction) relaxed up to 6 Å on each side of the interface, and the same atoms of each slab alone, for up to three pairs of endings. The values are those of the pair with the highest work of separation less the cost of its two cuts, which is the potential's less what the bare slabs gain in DFT. Band edges are those of the unstrained bulk crystals in HSE06, plus any spin–orbit shift, lined up by the atoms' potentials in each slab's middle, and followed to the interface along any field there. The spin–orbit shifts of GaAs and V₂MoO₈ are from r²SCAN in VASP. A bare slab's levels follow its field only until a band edge reaches the Fermi level, but the dipole follows it all the way, as the joined cell's levels do.", "check_against_measurements": {"summary": "The valence offsets were compared with published measurements on 103 pairs, whatever face was measured, and the conduction offsets on 40, many of them derived from measured gaps. They were 0.91 and 0.93 eV off (root mean square). Half of the valence offsets were within 0.38 eV, but 19 missed by over 1 eV, and the worst by 3.9 eV. Sorted afterwards, those with a face that is said to be made neutral by a partly filled plane, or with a warning of a field, did no better than predicting no change, and those with a gap of over 6 eV were about 1.2 eV off. The work and the dipole are unchecked. About a fifth of the library was added after this comparison: most of its magnets, ordered alloys and semimetals, every crystal of over 24 atoms, and those with Pr, Nd or a noble gas.", "properties": {"valence offset": {"bar": "missed, with a mean error in a change of 0.92 eV, against a bar of 0.35 and 1.76 for predicting no change", "least_change_taken_as_resolved": "0.95 eV"}, "conduction offset": {"bar": "missed, with a mean error in a change of 0.70 eV, against a bar of 0.35 and 1.42 for predicting no change", "least_change_taken_as_resolved": "0.95 eV"}}}, "known_limit": "Our DFT code often warns that a k-mesh, which is shifted off Γ, lacks the crystal's symmetry. For 107 bulk crystals with that warning, the HSE06 gaps were within 0.1 eV of VASP's. Its effect on the slabs is untested.", "warnings": ["Nothing tests how far the two crystals would react in time, or whether this interface could be grown. Other faces, endings or oxygen contents can give very different values."], "caution": "Some of these results are doubtful; see the notes after them.", "substrate": {"formula": "GaAs", "space_group": "F-43m", "lattice_lengths_A": [5.65, 5.65, 5.65], "face": "(110)", "cells_in_the_ending": 1, "outer_planes_before_relaxing": "GaAs, GaAs at 2.0 Å", "on_the_relaxed_bare_face": "each element's outermost atom lies at a depth of 0.0 Å for As and 0.7 Å for Ga", "hse06_gap_eV": 1.31, "r2scan_rvv10_gap_without_spin_orbit_coupling_eV": 1.02, "spin_orbit_coupling_included": true, "bare_ionisation_energy_eV": 5.17, "bare_electron_affinity_eV": 3.87}, "film": {"formula": "V2MoO8", "space_group": "Cmm2", "lattice_lengths_A": [3.654, 19.198, 3.999], "face": "(010)", "cells_in_the_ending": 1, "outer_planes_before_relaxing": "O, VO at 0.4 Å, O at 2.1 Å", "on_the_relaxed_bare_face": "each element's outermost atom lies at a depth of 0.0 Å for O, 0.4 Å for V and 4.0 Å for Mo", "note": "The lattice lengths are the unstrained crystal's, and the bare levels the strained film's.", "hse06_gap_eV": 1.95, "r2scan_rvv10_gap_without_spin_orbit_coupling_eV": 1.01, "spin_orbit_coupling_included": true, "bare_ionisation_energy_eV": null, "bare_electron_affinity_eV": null}, "fit": "3 cells of V₂MoO₈(010) on 2 of GaAs(110), with [001] along [1-10], in 45.1 Å² and 147 atoms; the film is strained by +3.1% and −0.1% in the plane and −1.5% along its normal", "values": {"valence_offset_eV": -0.88, "conduction_offset_eV": -0.24, "work_of_separation_J_per_m2": null, "shortest_distance_across_A": 1.82, "interface_dipole_eV": 2.02, "alignment": "staggered (type II), with the lower conduction edge in V₂MoO₈ and the higher valence edge in GaAs"}, "standard_errors": {}, "definitions": {"valence_offset_eV": "The film's valence edge less the substrate's.", "conduction_offset_eV": "The film's conduction edge less the substrate's.", "work_of_separation_J_per_m2": "The energy to part the interface into two relaxed slabs, with the film still strained.", "shortest_distance_across_A": "The shortest distance between an atom of the substrate and one of the film.", "interface_dipole_eV": "How far joining raises the film's levels against the substrate's, from where a common vacuum level puts them."}, "search": ["GaAs ends, before relaxing and in one cell of its face, in GaAs, GaAs at 2.0 Å", "V₂MoO₈ ends, before relaxing and in one cell of its face, in O, VO at 0.4 Å, O at 2.1 Å"], "other_endings": [], "bonding": "shortest distance across 1.82 Å (O–Ga, the film's atom first); contacts within 1.17 times their covalent radii and 0.7 Å of both atoms' shortest: O–Ga 4.4 per nm² at 1.82–1.86 Å, O–As 2.2 per nm² at 1.84 Å, V–As 2.2 per nm² at 2.54 Å", "structure": {"cell_A": [[3.995, 0.0, 0.0], [0.0, 11.299, 0.0], [0.0, 0.0, 64.0]], "symbols": "Ga As Ga As Ga As Ga As Ga As Ga As Ga As Ga As Ga As Ga As Ga As Ga As Ga As Ga As Ga As Ga As Ga As Ga As Ga As Ga As Ga As Ga As Ga As Ga As O V O O Mo O O O O V O O V O O Mo O O O O V O O V O O Mo O O O O V O O V O O Mo O O O O V O O V O O Mo O O O O V O O V O O Mo O O O O V O O V O O Mo O O O O V O O V O O Mo O O O O V O O V O O Mo O O O O V O", "substrate_atoms": 48, "positions_from_the_learned_potential_A": [[1.99, 2.42, 7.22], [3.99, 1.23, 6.55], [3.99, 0.01, 8.71], [1.99, 4.25, 8.81], [2.0, 2.81, 10.8], [3.99, 1.39, 10.77], [0.0, 0.0, 12.79], [2.0, 4.24, 12.79], [2.0, 2.82, 14.78], [0.0, 1.41, 14.78], [0.0, 0.0, 16.78], [2.0, 4.24, 16.78], [2.0, 2.82, 18.78], [0.0, 1.41, 18.78], [0.0, 0.0, 20.78], [2.0, 4.24, 20.78], [2.0, 2.82, 22.77], [0.0, 1.41, 22.77], [3.99, 0.1, 24.82], [2.01, 4.18, 24.79], [1.98, 2.97, 26.93], [3.99, 1.55, 26.85], [0.1, 11.13, 28.5], [1.93, 4.44, 28.89], [1.99, 8.07, 7.22], [3.99, 6.88, 6.55], [3.99, 5.66, 8.71], [1.99, 9.9, 8.81], [2.0, 8.46, 10.8], [3.99, 7.04, 10.77], [0.0, 5.65, 12.79], [2.0, 9.89, 12.79], [2.0, 8.47, 14.78], [0.0, 7.06, 14.78], [0.0, 5.65, 16.78], [2.0, 9.89, 16.78], [2.0, 8.47, 18.78], [0.0, 7.06, 18.78], [0.0, 5.65, 20.78], [2.0, 9.89, 20.78], [2.0, 8.47, 22.77], [0.0, 7.06, 22.77], [0.01, 5.55, 24.68], [1.99, 9.97, 24.78], [2.0, 8.24, 26.47], [0.0, 6.95, 26.64], [3.91, 5.78, 28.78], [2.08, 9.71, 28.41], [2.08, 9.23, 57.45], [2.38, 10.84, 57.08], [3.97, 7.26, 57.35], [2.21, 7.17, 55.35], [2.57, 6.93, 53.5], [0.28, 7.05, 53.5], [2.29, 8.97, 53.5], [2.21, 10.93, 51.66], [0.2, 7.27, 49.95], [2.62, 7.04, 49.94], [2.32, 9.08, 49.57], [2.31, 7.2, 47.99], [2.62, 8.93, 47.61], [0.2, 9.16, 47.6], [2.21, 9.04, 45.9], [2.56, 8.83, 44.05], [0.26, 9.02, 44.05], [2.28, 7.11, 44.05], [2.21, 9.05, 42.2], [0.2, 9.15, 40.49], [2.62, 8.93, 40.48], [2.32, 7.2, 40.12], [2.31, 9.08, 38.53], [2.62, 10.81, 38.16], [0.2, 7.28, 38.15], [2.21, 7.16, 36.44], [2.46, 7.33, 34.59], [0.18, 7.24, 34.56], [2.15, 9.09, 34.46], [2.22, 11.04, 32.52], [0.1, 8.84, 32.09], [3.01, 7.96, 31.34], [2.08, 9.28, 30.25], [2.08, 1.7, 57.45], [2.38, 3.31, 57.08], [3.97, 11.03, 57.35], [2.21, 10.94, 55.35], [2.57, 10.7, 53.5], [0.28, 10.81, 53.5], [2.29, 1.44, 53.5], [2.21, 3.4, 51.66], [0.2, 11.04, 49.95], [2.62, 10.81, 49.94], [2.32, 1.55, 49.57], [2.31, 10.96, 47.99], [2.62, 1.4, 47.61], [0.2, 1.63, 47.6], [2.21, 1.51, 45.9], [2.56, 1.3, 44.05], [0.26, 1.49, 44.05], [2.28, 10.88, 44.05], [2.21, 1.51, 42.2], [0.2, 1.62, 40.49], [2.62, 1.39, 40.48], [2.32, 10.96, 40.12], [2.31, 1.55, 38.53], [2.62, 3.28, 38.16], [0.2, 11.04, 38.15], [2.21, 10.93, 36.44], [2.47, 11.08, 34.64], [0.16, 10.97, 34.49], [2.16, 1.53, 34.51], [2.04, 3.43, 32.6], [0.03, 11.12, 30.42], [2.34, 11.09, 30.91], [1.98, 1.43, 30.38], [2.08, 5.46, 57.45], [2.38, 7.08, 57.08], [3.97, 3.49, 57.35], [2.21, 3.41, 55.35], [2.57, 3.17, 53.5], [0.28, 3.28, 53.5], [2.29, 5.2, 53.5], [2.21, 7.16, 51.66], [0.2, 3.5, 49.95], [2.62, 3.28, 49.94], [2.32, 5.31, 49.57], [2.31, 3.43, 47.99], [2.62, 5.16, 47.61], [0.2, 5.39, 47.6], [2.21, 5.28, 45.9], [2.56, 5.06, 44.05], [0.26, 5.25, 44.05], [2.28, 3.34, 44.05], [2.21, 5.28, 42.2], [0.2, 5.39, 40.49], [2.62, 5.16, 40.48], [2.32, 3.43, 40.12], [2.31, 5.31, 38.53], [2.62, 7.05, 38.16], [0.2, 3.51, 38.15], [2.21, 3.39, 36.44], [2.43, 3.58, 34.59], [0.12, 3.46, 34.49], [2.15, 5.34, 34.55], [2.23, 7.06, 32.59], [3.95, 3.19, 30.78], [2.35, 3.07, 30.96], [3.81, 7.0, 30.15]], "relaxed_positions_A": [[1.99, 2.42, 7.22], [3.99, 1.23, 6.55], [3.99, 0.01, 8.71], [1.99, 4.25, 8.81], [2.0, 2.81, 10.8], [3.99, 1.39, 10.77], [0.0, 0.0, 12.79], [2.0, 4.24, 12.79], [2.0, 2.82, 14.78], [0.0, 1.41, 14.78], [0.0, 0.0, 16.78], [2.0, 4.24, 16.78], [2.0, 2.82, 18.78], [0.0, 1.41, 18.78], [0.0, 0.0, 20.78], [2.0, 4.24, 20.78], [2.0, 2.82, 22.77], [0.0, 1.41, 22.77], [3.99, 0.09, 24.84], [2.0, 4.18, 24.78], [1.99, 2.95, 26.94], [3.99, 1.52, 26.87], [0.02, 11.17, 28.64], [1.93, 4.43, 28.87], [1.99, 8.07, 7.22], [3.99, 6.88, 6.55], [3.99, 5.66, 8.71], [1.99, 9.9, 8.81], [2.0, 8.46, 10.8], [3.99, 7.04, 10.77], [0.0, 5.65, 12.79], [2.0, 9.89, 12.79], [2.0, 8.47, 14.78], [0.0, 7.06, 14.78], [0.0, 5.65, 16.78], [2.0, 9.89, 16.78], [2.0, 8.47, 18.78], [0.0, 7.06, 18.78], [0.0, 5.65, 20.78], [2.0, 9.89, 20.78], [2.0, 8.47, 22.77], [0.0, 7.06, 22.77], [0.0, 5.56, 24.7], [1.99, 9.96, 24.77], [2.01, 8.27, 26.52], [0.01, 6.96, 26.66], [3.92, 5.75, 28.79], [2.03, 9.78, 28.43], [2.02, 9.15, 57.41], [2.32, 10.77, 57.05], [3.91, 7.18, 57.31], [2.15, 7.1, 55.31], [2.51, 6.85, 53.46], [0.22, 6.97, 53.47], [2.23, 8.89, 53.46], [2.15, 10.85, 51.63], [0.15, 7.19, 49.91], [2.56, 6.96, 49.9], [2.26, 9.0, 49.54], [2.26, 7.12, 47.95], [2.56, 8.85, 47.58], [0.14, 9.08, 47.57], [2.15, 8.96, 45.86], [2.5, 8.75, 44.01], [0.21, 8.94, 44.01], [2.22, 7.03, 44.02], [2.15, 8.97, 42.17], [0.15, 9.07, 40.45], [2.56, 8.85, 40.44], [2.26, 7.12, 40.08], [2.26, 9.0, 38.49], [2.56, 10.74, 38.12], [0.14, 7.2, 38.11], [2.15, 7.08, 36.4], [2.41, 7.13, 34.55], [0.12, 7.11, 34.48], [2.12, 9.0, 34.48], [1.98, 10.96, 32.55], [0.05, 8.84, 32.06], [2.99, 7.95, 31.29], [2.03, 9.23, 30.18], [2.02, 1.62, 57.41], [2.32, 3.23, 57.05], [3.91, 10.95, 57.31], [2.15, 10.86, 55.31], [2.51, 10.62, 53.46], [0.22, 10.73, 53.47], [2.23, 1.36, 53.46], [2.15, 3.32, 51.63], [0.15, 10.96, 49.91], [2.56, 10.73, 49.9], [2.26, 1.47, 49.54], [2.26, 10.89, 47.95], [2.56, 1.32, 47.58], [0.14, 1.55, 47.57], [2.15, 1.43, 45.86], [2.5, 1.22, 44.01], [0.21, 1.41, 44.01], [2.22, 10.8, 44.02], [2.15, 1.44, 42.17], [0.15, 1.54, 40.45], [2.56, 1.31, 40.44], [2.26, 10.89, 40.08], [2.26, 1.47, 38.49], [2.56, 3.2, 38.12], [0.14, 10.96, 38.11], [2.15, 10.85, 36.4], [2.39, 10.9, 34.6], [0.1, 10.88, 34.46], [2.11, 1.45, 34.51], [2.04, 3.32, 32.56], [0.02, 11.11, 30.5], [1.87, 11.06, 30.95], [2.04, 1.43, 30.31], [2.02, 5.39, 57.41], [2.32, 7.0, 57.05], [3.91, 3.41, 57.31], [2.15, 3.33, 55.31], [2.51, 3.09, 53.46], [0.22, 3.2, 53.47], [2.23, 5.12, 53.46], [2.15, 7.09, 51.63], [0.15, 3.42, 49.91], [2.56, 3.2, 49.9], [2.26, 5.24, 49.54], [2.26, 3.35, 47.95], [2.56, 5.09, 47.58], [0.14, 5.31, 47.57], [2.15, 5.2, 45.86], [2.5, 4.99, 44.01], [0.21, 5.18, 44.01], [2.22, 3.26, 44.02], [2.15, 5.2, 42.17], [0.15, 5.31, 40.45], [2.56, 5.08, 40.44], [2.26, 3.35, 40.08], [2.26, 5.24, 38.49], [2.56, 6.97, 38.12], [0.14, 3.43, 38.11], [2.15, 3.31, 36.4], [2.39, 3.38, 34.56], [0.1, 3.35, 34.48], [2.12, 5.22, 34.5], [2.19, 7.04, 32.48], [3.98, 3.2, 30.75], [2.37, 3.03, 30.94], [3.86, 7.04, 30.08]], "largest_force_eV_per_A": 0.057}, "notes_on_the_results": {"warnings": ["The slab of V₂MoO₈ carries a field, by which its levels are put 0.30 eV lower at the interface than in its middle. The values are less sure for that.", "In the slab of V₂MoO₈, the elements' potentials have shifted from the bulk's by amounts that differ by 0.34 eV, and their mean places its edges.", "The joined cell has next to no gap in r²SCAN, so the offsets depend on how the states there are filled.", "The joined cell has rearranged, moving an atom of O in V₂MoO₈ by 2.5 Å, and another search could end elsewhere."], "why_null": "Values of work_of_separation_J_per_m2, bare_ionisation_energy_eV and bare_electron_affinity_eV that aren't known to be sound are left out."}, "run_times": ["structure search with the learned potential PET-MAD and D3 (147 atoms): 534 s on 16 vCPUs (AMD EPYC).", "r²SCAN+rVV10 potentials and edges of a bulk crystal in our DFT code, 2 runs (2 to 11 atoms): 9 to 14 s each on 16 vCPUs (Intel Xeon).", "HSE06 band edges of a bulk crystal in our DFT code, 2 runs (2 to 11 atoms): 11 to 19 s each on 16 vCPUs (Intel Xeon).", "r²SCAN+rVV10 relaxation of a slab in our DFT code, 4 runs (48 to 147 atoms): 45 to 1,748 s each on 16 vCPUs (AMD EPYC).", "r²SCAN+rVV10 single point of a slab in our DFT code, 3 runs (48 to 147 atoms): 47 to 379 s each on 16 vCPUs (AMD EPYC).", "HSE06 band edges of GaAs, at listed points and over the zone, in our DFT code (2 atoms): 12 s on 16 vCPUs (AMD EPYC).", "HSE06 band edges of V₂MoO₈, at listed points and over the zone, in our DFT code (11 atoms): 15 s on 16 vCPUs (AMD EPYC)."]}